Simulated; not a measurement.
{"formula": "YPtZnGe2", "space_group": "I-4m2", "property": "plasma frequency and Fermi velocity", "method": {"name": "r²SCAN", "program": "The DFT code and BoltzTraP2 26.3.1", "known_error": "In our tests on 28 metals, its plasma frequencies missed the measured ones by 13% in the median and were mostly too high, most of all in the magnets Fe and FeSn, at 1.7 and 2.6 times the measured."}, "notes": ["BoltzTraP2 interpolated the bands from 210 irreducible k-points. The sums over the Fermi surface are at 300 K, without spin–orbit coupling. The plasma frequency is Drude's, unscreened. All electrons are taken to have one mean free path λ, which isn't calculated. Correlations that make electrons heavier are left out."], "values": {"plasma_frequency_eV": 4.35, "rms_fermi_velocity_1e5_m_per_s": 7.99, "resistivity_times_mean_free_path_1e-16_ohm_m2": 21.7, "lowest_plasma_frequency_eV": 3.76, "highest_plasma_frequency_eV": 4.61, "resistivity_times_mean_free_path_along_best_axis_1e-16_ohm_m2": 20.3, "resistivity_times_mean_free_path_along_worst_axis_1e-16_ohm_m2": 25.1}, "structure": {"cell": {"a": 4.102, "c": 10.68}, "sites": [["Y", "2a", 0, 0, 0], ["Pt", "2c", 0, 0.5, 0.25], ["Zn", "2d", 0, 0.5, 0.75], ["Ge", "4e", 0, 0, 0.3866]], "relaxed_in": "r²SCAN", "starting_structure": "a guess, made by putting other elements into a known structure and scaling its cell"}, "ground_state": {"method": "r²SCAN", "program": "dft", "energy_above_hull_meV_per_atom": 49, "magnetic_order": "none"}, "notes_on_the_results": {"notes": ["The plasma frequency is 4.61 eV in the ab plane and 3.76 along c, with a root mean square of 4.35. On their own k-mesh, these sums have 0.20 states per eV and atom at the Fermi level.", "The resistivity times λ is 20.3 × 10⁻¹⁶ Ω m² in the ab plane and 25.1 along c, with a harmonic mean of 21.7."]}, "run_times": {"this_property": ["r²SCAN single point with band energies, 3 runs (5 atoms, 512 k-points): from 13 s (bands at 89 k-points) to 25 s (bands at 320 k-points) on 4 vCPUs (AMD EPYC), summing to 54 s.", "BoltzTraP2, band interpolation and Boltzmann transport, 2 runs (5 atoms, 2 bands): 7 s (89 irreducible k-points) and 8 s (210 irreducible k-points) on 4 vCPUs (AMD EPYC).", "Together these used 4.6 vCPU-minutes."]}}